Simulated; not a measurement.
{"material": "Pnma PdSi(111) on Cmc2₁ Bi₂GeO₅(110)", "family": "metals on semiconductors and insulators", "design": {"substrate": "Bi2GeO5", "film": "PdSi", "fit": 1}, "method": "One abrupt interface between two stoichiometric slabs in vacuum, at 0 K, with the film strained to the substrate. Indices are on the axes of each space group's standard setting. Each crystal was relaxed beforehand in r²SCAN+rVV10 in VASP. The learned potential PET-MAD ranked its faces and endings, and with D3 chose the arrangement, and but for magnetic metals and some other magnets set the film's thinning and inner displacements and each slab's far face, which DFT holds as they are. r²SCAN+rVV10 in our DFT code (PAW, 480 eV, dipole correction) relaxed up to 6 Å on each side of the interface, and the same atoms of each slab alone, for up to three pairs of endings. The values are those of the pair with the highest work of separation less the cost of its two cuts, which is the potential's less what the bare slabs gain in DFT. Band edges are those of the unstrained bulk crystals in HSE06, plus any spin–orbit shift, lined up by the atoms' potentials in each slab's middle, and followed to the interface along any field there. The spin–orbit shifts of Bi₂GeO₅ are HSE06's own, on that build. They're how far the whole zone's edges move, against the mean potential, when the coupling is turned on.", "check_against_measurements": {"summary": "The barriers were compared with published measurements on 249 pairs, whatever face was measured and with a pair's two barriers related by its measured gap, and were 0.45 eV off for electrons and 0.53 for holes (root mean square), with the largest misses on wide gaps. Their differences between two substrates under one metal beat predicting none, though for electrons only narrowly without the gaps of over 5 eV, but those between two metals on one substrate didn't: they were 0.44 eV off against 0.38, though 70% of those measured at 0.2 eV or more had the right sign. The works were compared with those of 62 pairs, mostly from liquid drops on ceramics or glass and then raised by 28% (the median by which the solid metals' calculated surface energies exceed their liquids' measured surface tensions), and were 0.76 J/m² too high on average, most of all on nitrides, SiC and diamond, and their differences were worse than predicting none (1.04 against 0.54 J/m²). The dipole is unchecked. Where two metals' barriers were calculated to differ by 0.65 eV or more, the measured difference was typically a third of that, so a ranking of metals is the calculation's, and may not hold in real contacts. The 25 electron barriers that were calculated at 0.6 eV or less, with 1.5 eV or more for holes, were 0.5 eV too low on average. About a fifth of the library was added after this comparison: most of its magnets, ordered alloys and semimetals, every crystal of over 24 atoms, and those with Pr, Nd or a noble gas. Eleven electron barriers with those metals, seven of them Cr's, were then 0.77 eV off, or 0.43 without Cr on BN, which was 2.2 eV too low. Three more were stopped unfinished.", "properties": {"electron barrier": {"bar": "missed, with an error in a change of substrate of 0.63 eV, against a bar of 0.40 and 1.31 for predicting no change", "least_change_taken_as_resolved": "0.65 eV"}, "hole barrier": {"bar": "missed, with an error in a change of substrate of 0.80 eV, against a bar of 0.40 and 1.71 for predicting no change", "least_change_taken_as_resolved": "0.8 eV"}}, "failed": {"a barrier's change between two metals on one substrate": "an error of 0.44 eV, against a bar of 0.40 and 0.38 for predicting no change", "work of separation": "an error in a change of 1.04 J/m², against a bar of 0.45 and 0.54 for predicting no change"}}, "known_limit": "Against measurements of liquid metals on crystals with a gap, this method's works of separation did worse than predicting no change. They are those of ideal, clean faces, and can be many times the measured ones, above all on diamond, SiC and nitrides. Our DFT code often warns that a k-mesh, which is shifted off Γ, lacks the crystal's symmetry. For 107 bulk crystals with that warning, the HSE06 gaps were within 0.1 eV of VASP's. Its effect on the slabs is untested.", "warnings": ["Nothing tests how far the two crystals would react in time, or whether this interface could be grown. Other faces, endings or oxygen contents can give very different values."], "caution": "Some of these results are doubtful; see the notes after them.", "substrate": {"formula": "Bi2GeO5", "space_group": "Cmc2_1", "lattice_lengths_A": [15.671, 5.484, 5.356], "face": "(110)", "cells_in_the_ending": 1, "outer_planes_before_relaxing": "BiO, O₃ at 1.0 Å, Ge at 1.3 Å, BiO at 1.8 Å", "on_the_relaxed_bare_face": "each element's outermost atom lies at a depth of 0.0 Å for Bi, 0.4 Å for O and 1.7 Å for Ge", "hse06_gap_eV": 3.43, "r2scan_rvv10_gap_without_spin_orbit_coupling_eV": 2.92, "spin_orbit_coupling_included": true, "bare_ionisation_energy_eV": 6.01, "bare_electron_affinity_eV": 2.58}, "film": {"formula": "PdSi", "space_group": "Pnma", "lattice_lengths_A": [5.599, 3.411, 6.148], "face": "(111)", "cells_in_the_ending": 1, "outer_planes_before_relaxing": "PdSi, PdSi₂ at 0.4 Å, Si at 0.8 Å, Pd₂ at 1.7 Å", "on_the_relaxed_bare_face": "each element's outermost atom lies at a depth of 0.0 Å for Si and 0.2 Å for Pd", "note": "The lattice lengths are the unstrained crystal's, and the bare levels the strained film's.", "bare_work_function_eV": 4.87}, "fit": "2 cells of PdSi(111) on 2 of Bi₂GeO₅(110), with [10-1] along [1-10], in 88.9 Å² and 208 atoms; the film is strained by +3.5% and −3.7% in the plane and +0.2% along its normal", "values": {"electron_barrier_eV": 0.42, "hole_barrier_eV": 3.01, "work_of_separation_J_per_m2": 1.58, "shortest_distance_across_A": 1.64, "interface_dipole_eV": 1.86}, "standard_errors": {}, "definitions": {"electron_barrier_eV": "The substrate's conduction edge less the Fermi level.", "hole_barrier_eV": "The Fermi level less the substrate's valence edge.", "work_of_separation_J_per_m2": "The energy to part the interface into two relaxed slabs, with the film still strained.", "shortest_distance_across_A": "The shortest distance between an atom of the substrate and one of the film.", "interface_dipole_eV": "How far joining raises the film's levels against the substrate's, from where a common vacuum level puts them."}, "search": ["the learned potential PET-MAD, with D3's dispersion, relaxed 96 placings of 3 pairs of endings, and has a work of separation of 1.58 J/m² for this one", "Bi₂GeO₅ ends, before relaxing and in one cell of its face, in BiO, O₃ at 1.0 Å, Ge at 1.3 Å, BiO at 1.8 Å", "PdSi ends, before relaxing and in one cell of its face, in PdSi, PdSi₂ at 0.4 Å, Si at 0.8 Å, Pd₂ at 1.7 Å"], "other_endings": ["in the same DFT with PdSi ending in Pd, PdSi at 0.9 Å, PdSi₂ at 1.2 Å, Si at 1.6 Å (the cut goes through a plane of Pd₂, and leaves it partly filled, with Pd), which ranks 0.34 J/m² behind: electron barrier 0.58 eV, hole barrier 2.86 eV, dipole +1.70 eV and work of separation 1.19 J/m², with a bare work function of 4.86 eV for PdSi and Si–O nearest across (its joined cell's furthest atom, of Pd, moved 1.37 Å; less sure, for a rearranged joined cell)", "in the same DFT with PdSi ending in Pd₂, PdSi at 1.2 Å, PdSi₂ at 1.5 Å, Si at 1.8 Å, which ranks 0.66 J/m² behind: electron barrier 1.07 eV, hole barrier 2.36 eV, dipole +0.90 eV and work of separation 0.91 J/m², with a bare work function of 4.55 eV for PdSi and Si–O nearest across (its joined cell's furthest atom, of O, moved 0.75 Å)"], "bonding": "shortest distance across 1.64 Å (Si–O, the film's atom first); contacts within 1.17 times their covalent radii and 0.7 Å of both atoms' shortest: Si–O 4.5 per nm² at 1.64–1.70 Å, Si–Bi 2.2 per nm² at 2.59–3.00 Å, Pd–Bi 4.5 per nm² at 2.77–3.23 Å", "structure": {"cell_A": [[0.0, 8.301, 0.0], [-10.712, 0.0, 0.0], [0.0, 0.0, 48.0]], "symbols": "Bi O O O O Ge Bi O O Bi Ge O O O O Bi Bi O O O O Ge Bi O O Bi Ge O O O O Bi Bi O O O O Ge Bi O O Bi Ge O O O O Bi Bi O O O O Ge Bi O O Bi Ge O O O O Bi Bi O O O O Ge Bi O O Bi Ge O O O O Bi Bi O O O O Ge Bi O O Bi Ge O O O O Bi Bi O O O O Ge Bi O O Bi Ge O O O O Bi Bi O O O O Ge Bi O O Bi Ge O O O O Bi Pd Pd Si Pd Si Si Pd Si Pd Pd Si Pd Si Si Pd Si Pd Pd Si Pd Si Si Pd Si Pd Pd Si Pd Si Si Pd Si Pd Pd Si Pd Si Si Pd Si Pd Pd Si Pd Si Si Pd Si Pd Pd Si Pd Si Si Pd Si Pd Pd Si Pd Si Si Pd Si Pd Pd Si Pd Si Si Pd Si Pd Pd Si Pd Si Si Pd Si", "substrate_atoms": 128, "positions_from_the_learned_potential_A": [[-5.74, 4.07, 7.16], [-1.88, 5.55, 7.53], [-1.57, 2.5, 7.74], [-4.65, 3.33, 8.77], [-2.17, 8.28, 8.84], [-2.37, 6.58, 8.85], [-5.62, 1.25, 8.96], [-4.1, 6.26, 9.15], [-1.45, 5.92, 10.25], [-2.88, 3.51, 10.24], [-5.08, 6.04, 10.64], [-4.56, 4.55, 11.34], [-1.21, 1.88, 10.76], [-3.9, 1.79, 10.96], [-4.9, 7.4, 11.69], [-2.69, 0.08, 11.83], [-5.36, 2.53, 12.51], [-2.23, 3.69, 12.54], [-1.22, 0.83, 13.4], [-3.9, 0.8, 13.5], [-2.23, 6.56, 13.54], [-2.51, 4.87, 13.78], [-5.34, 7.51, 14.19], [-4.22, 4.69, 14.28], [-1.55, 4.37, 15.21], [-2.66, 1.54, 15.31], [-5.19, 4.19, 15.72], [-4.9, 2.5, 15.95], [-1.22, 8.26, 16.0], [-3.9, 8.22, 16.09], [-4.9, 5.37, 16.95], [-2.66, 6.51, 17.05], [-5.34, 0.73, 17.62], [-2.23, 1.88, 17.72], [-1.22, 7.32, 18.57], [-3.9, 7.29, 18.67], [-2.23, 4.75, 18.72], [-2.51, 3.06, 18.95], [-5.34, 5.7, 19.36], [-4.22, 2.88, 19.46], [-1.55, 2.55, 20.39], [-2.66, 8.03, 20.48], [-5.19, 2.38, 20.89], [-4.9, 0.69, 21.12], [-1.22, 6.45, 21.17], [-3.9, 6.41, 21.27], [-4.85, 3.55, 22.13], [-2.65, 4.73, 22.15], [-5.34, 7.18, 22.81], [-2.17, 8.25, 23.0], [-1.2, 5.54, 23.7], [-3.82, 5.37, 23.96], [-2.1, 2.86, 23.63], [-2.46, 1.24, 24.1], [-5.43, 3.73, 24.39], [-4.17, 1.11, 24.6], [-1.47, 1.08, 25.58], [-2.69, 6.24, 25.61], [-5.2, 0.34, 25.87], [-5.49, 7.02, 25.48], [-1.64, 4.53, 26.14], [-4.02, 5.42, 27.24], [-4.27, 0.57, 27.34], [-2.98, 2.95, 27.06], [-0.38, 4.07, 7.16], [-7.24, 5.55, 7.53], [-6.92, 2.5, 7.74], [-10.01, 3.33, 8.77], [-7.52, 8.28, 8.84], [-7.72, 6.58, 8.85], [-0.26, 1.25, 8.96], [-9.46, 6.26, 9.15], [-6.8, 5.92, 10.25], [-8.24, 3.51, 10.24], [-10.44, 6.04, 10.64], [-9.92, 4.55, 11.34], [-6.57, 1.88, 10.76], [-9.26, 1.79, 10.96], [-10.26, 7.4, 11.69], [-8.05, 0.08, 11.83], [-0.01, 2.53, 12.51], [-7.58, 3.69, 12.54], [-6.57, 0.83, 13.4], [-9.25, 0.8, 13.5], [-7.58, 6.56, 13.54], [-7.87, 4.87, 13.78], [-10.7, 7.51, 14.19], [-9.58, 4.69, 14.28], [-6.9, 4.37, 15.21], [-8.02, 1.54, 15.31], [-10.55, 4.19, 15.72], [-10.26, 2.5, 15.95], [-6.57, 8.26, 16.0], [-9.25, 8.22, 16.09], [-10.26, 5.37, 16.95], [-8.02, 6.51, 17.05], [-10.7, 0.73, 17.62], [-7.58, 1.88, 17.72], [-6.57, 7.32, 18.57], [-9.25, 7.29, 18.67], [-7.58, 4.75, 18.72], [-7.87, 3.06, 18.95], [-10.7, 5.7, 19.36], [-9.58, 2.88, 19.46], [-6.9, 2.55, 20.39], [-8.02, 8.03, 20.48], [-10.55, 2.38, 20.89], [-10.26, 0.69, 21.12], [-6.57, 6.45, 21.17], [-9.25, 6.41, 21.27], [-10.25, 3.52, 22.17], [-8.08, 4.67, 22.13], [-10.68, 7.22, 22.82], [-7.61, 8.09, 23.31], [-6.56, 5.43, 23.65], [-9.15, 5.29, 23.94], [-7.28, 2.71, 23.46], [-7.79, 1.25, 24.21], [-0.16, 3.88, 24.55], [-9.47, 1.42, 24.75], [-6.74, 1.22, 25.71], [-7.8, 6.17, 25.47], [-10.52, 0.5, 25.89], [-10.4, 7.13, 25.72], [-6.88, 4.34, 26.06], [-9.44, 4.57, 27.26], [-10.1, 1.37, 27.37], [-7.92, 2.96, 27.4], [-8.23, 2.39, 40.84], [-5.76, 0.9, 40.53], [-4.21, 2.69, 40.09], [-1.77, 2.44, 39.73], [-10.06, 3.2, 39.67], [-7.31, 4.19, 39.68], [-10.27, 0.77, 39.4], [-7.85, 0.6, 39.34], [-6.05, 2.54, 38.35], [-9.16, 5.1, 38.2], [-7.47, 6.99, 37.43], [-10.4, 2.62, 37.2], [-7.88, 3.46, 37.04], [-10.61, 0.21, 37.03], [-8.11, 1.02, 36.89], [-5.69, 0.78, 36.65], [-3.99, 2.67, 35.89], [-7.05, 5.27, 35.58], [-10.67, 3.0, 34.83], [-8.28, 2.76, 34.6], [-5.73, 3.63, 34.4], [-8.51, 0.33, 34.45], [-5.96, 1.19, 34.26], [-8.92, 5.1, 34.02], [-1.83, 2.83, 33.3], [-10.24, 1.29, 32.99], [-8.56, 3.17, 32.18], [-6.16, 2.92, 32.0], [-8.98, 7.88, 31.83], [-6.37, 0.47, 31.77], [-9.21, 5.47, 31.67], [-6.81, 5.3, 31.41], [-10.44, 2.96, 30.66], [-8.21, 1.41, 30.39], [-6.48, 3.47, 29.65], [-4.17, 3.12, 29.56], [-6.89, 8.16, 29.14], [-10.09, 5.13, 28.66], [-1.89, 1.57, 29.28], [-10.28, 1.11, 29.0], [-2.87, 6.54, 40.84], [-0.41, 5.05, 40.53], [-9.57, 6.84, 40.09], [-7.12, 6.59, 39.73], [-4.71, 7.35, 39.67], [-1.96, 0.04, 39.68], [-4.91, 4.93, 39.4], [-2.49, 4.75, 39.34], [-0.7, 6.69, 38.35], [-3.8, 0.95, 38.2], [-2.12, 2.84, 37.43], [-5.04, 6.77, 37.2], [-2.53, 7.62, 37.04], [-5.25, 4.36, 37.03], [-2.75, 5.17, 36.89], [-0.34, 4.93, 36.65], [-9.35, 6.82, 35.89], [-1.69, 1.12, 35.58], [-5.32, 7.15, 34.83], [-2.92, 6.91, 34.6], [-0.37, 7.78, 34.4], [-3.15, 4.48, 34.45], [-0.61, 5.34, 34.26], [-3.57, 0.95, 34.02], [-7.2, 6.98, 33.3], [-4.91, 5.45, 32.96], [-3.21, 7.32, 32.19], [-0.79, 7.06, 32.04], [-3.59, 3.79, 31.87], [-0.99, 4.63, 31.81], [-3.86, 1.34, 31.68], [-1.46, 1.05, 31.52], [-5.01, 7.18, 30.57], [-2.76, 5.59, 30.37], [-1.22, 7.48, 29.6], [-9.46, 7.23, 29.47], [-1.38, 4.01, 29.26], [-4.68, 0.83, 28.98], [-7.05, 5.78, 29.11], [-4.62, 5.41, 28.76]], "relaxed_positions_A": [[-5.74, 4.07, 7.16], [-1.88, 5.55, 7.53], [-1.57, 2.5, 7.74], [-4.65, 3.33, 8.77], [-2.17, 8.28, 8.84], [-2.37, 6.58, 8.85], [-5.62, 1.25, 8.96], [-4.1, 6.26, 9.15], [-1.45, 5.92, 10.25], [-2.88, 3.51, 10.24], [-5.08, 6.04, 10.64], [-4.56, 4.55, 11.34], [-1.21, 1.88, 10.76], [-3.9, 1.79, 10.96], [-4.9, 7.4, 11.69], [-2.69, 0.08, 11.83], [-5.36, 2.53, 12.51], [-2.23, 3.69, 12.54], [-1.22, 0.83, 13.4], [-3.9, 0.8, 13.5], [-2.23, 6.56, 13.54], [-2.51, 4.87, 13.78], [-5.34, 7.51, 14.19], [-4.22, 4.69, 14.28], [-1.55, 4.37, 15.21], [-2.66, 1.54, 15.31], [-5.19, 4.19, 15.72], [-4.9, 2.5, 15.95], [-1.22, 8.26, 16.0], [-3.9, 8.22, 16.09], [-4.9, 5.37, 16.95], [-2.66, 6.51, 17.05], [-5.34, 0.73, 17.62], [-2.23, 1.88, 17.72], [-1.22, 7.32, 18.57], [-3.9, 7.29, 18.67], [-2.23, 4.75, 18.72], [-2.51, 3.06, 18.95], [-5.34, 5.7, 19.36], [-4.22, 2.88, 19.46], [-1.55, 2.55, 20.39], [-2.66, 8.03, 20.48], [-5.19, 2.38, 20.89], [-4.9, 0.69, 21.12], [-1.22, 6.45, 21.17], [-3.9, 6.41, 21.27], [-4.9, 3.56, 22.12], [-2.69, 4.68, 22.16], [-5.34, 7.16, 22.85], [-2.21, 8.26, 23.11], [-1.24, 5.56, 23.7], [-3.86, 5.41, 23.88], [-2.18, 2.92, 23.57], [-2.54, 1.33, 24.1], [-5.54, 3.78, 24.47], [-4.25, 1.18, 24.61], [-1.55, 1.38, 25.63], [-2.6, 6.33, 25.44], [-5.24, 0.35, 25.87], [-5.47, 7.02, 25.47], [-1.69, 4.57, 26.09], [-4.02, 5.23, 27.25], [-4.24, 0.58, 27.31], [-3.03, 3.12, 27.05], [-0.38, 4.07, 7.16], [-7.24, 5.55, 7.53], [-6.92, 2.5, 7.74], [-10.01, 3.33, 8.77], [-7.52, 8.28, 8.84], [-7.72, 6.58, 8.85], [-0.26, 1.25, 8.96], [-9.46, 6.26, 9.15], [-6.8, 5.92, 10.25], [-8.24, 3.51, 10.24], [-10.44, 6.04, 10.64], [-9.92, 4.55, 11.34], [-6.57, 1.88, 10.76], [-9.26, 1.79, 10.96], [-10.26, 7.4, 11.69], [-8.05, 0.08, 11.83], [-0.01, 2.53, 12.51], [-7.58, 3.69, 12.54], [-6.57, 0.83, 13.4], [-9.25, 0.8, 13.5], [-7.58, 6.56, 13.54], [-7.87, 4.87, 13.78], [-10.7, 7.51, 14.19], [-9.58, 4.69, 14.28], [-6.9, 4.37, 15.21], [-8.02, 1.54, 15.31], [-10.55, 4.19, 15.72], [-10.26, 2.5, 15.95], [-6.57, 8.26, 16.0], [-9.25, 8.22, 16.09], [-10.26, 5.37, 16.95], [-8.02, 6.51, 17.05], [-10.7, 0.73, 17.62], [-7.58, 1.88, 17.72], [-6.57, 7.32, 18.57], [-9.25, 7.29, 18.67], [-7.58, 4.75, 18.72], [-7.87, 3.06, 18.95], [-10.7, 5.7, 19.36], [-9.58, 2.88, 19.46], [-6.9, 2.55, 20.39], [-8.02, 8.03, 20.48], [-10.55, 2.38, 20.89], [-10.26, 0.69, 21.12], [-6.57, 6.45, 21.17], [-9.25, 6.41, 21.27], [-10.26, 3.56, 22.12], [-8.09, 4.68, 22.11], [-10.69, 7.23, 22.83], [-7.62, 8.18, 23.2], [-6.62, 5.45, 23.65], [-9.21, 5.4, 23.85], [-7.37, 2.79, 23.54], [-7.82, 1.26, 24.22], [-0.09, 3.97, 24.62], [-9.53, 1.36, 24.71], [-6.78, 1.22, 25.71], [-7.91, 6.15, 25.5], [-10.68, 0.59, 25.85], [-10.92, 7.25, 25.5], [-6.99, 4.37, 26.08], [-9.73, 5.08, 26.51], [-10.07, 1.21, 27.36], [-7.99, 3.07, 27.78], [-8.15, 2.21, 40.91], [-5.68, 0.72, 40.6], [-4.13, 2.51, 40.16], [-1.69, 2.26, 39.8], [-9.98, 3.02, 39.74], [-7.24, 4.01, 39.74], [-10.19, 0.6, 39.47], [-7.77, 0.42, 39.4], [-5.97, 2.36, 38.41], [-9.08, 4.92, 38.27], [-7.39, 6.81, 37.5], [-10.32, 2.44, 37.27], [-7.81, 3.29, 37.11], [-10.53, 0.04, 37.1], [-8.03, 0.85, 36.95], [-5.61, 0.6, 36.71], [-3.91, 2.49, 35.95], [-6.97, 5.09, 35.65], [-10.59, 2.82, 34.9], [-8.2, 2.58, 34.67], [-5.65, 3.45, 34.46], [-8.43, 0.15, 34.52], [-5.88, 1.02, 34.32], [-8.84, 4.93, 34.09], [-1.73, 2.66, 33.34], [-10.12, 1.1, 33.04], [-8.45, 2.97, 32.22], [-6.02, 2.76, 32.04], [-8.89, 7.7, 31.83], [-6.22, 0.3, 31.84], [-9.1, 5.29, 31.76], [-6.7, 5.15, 31.48], [-10.36, 2.7, 30.69], [-8.08, 1.23, 30.43], [-6.27, 3.3, 29.7], [-3.99, 2.99, 29.65], [-6.72, 7.99, 29.23], [-9.87, 5.1, 28.15], [-1.81, 1.36, 29.32], [-10.19, 0.91, 28.99], [-2.79, 6.36, 40.91], [-0.33, 4.87, 40.6], [-9.49, 6.66, 40.16], [-7.05, 6.41, 39.8], [-4.63, 7.17, 39.74], [-1.88, -0.14, 39.74], [-4.83, 4.75, 39.47], [-2.41, 4.57, 39.4], [-0.62, 6.51, 38.41], [-3.72, 0.77, 38.27], [-2.04, 2.66, 37.5], [-4.97, 6.59, 37.27], [-2.45, 7.44, 37.11], [-5.17, 4.19, 37.1], [-2.67, 5.0, 36.95], [-0.26, 4.75, 36.71], [-9.27, 6.64, 35.95], [-1.61, 0.94, 35.65], [-5.24, 6.97, 34.9], [-2.84, 6.73, 34.67], [-0.29, 7.6, 34.46], [-3.07, 4.3, 34.52], [-0.53, 5.17, 34.32], [-3.49, 0.77, 34.09], [-7.12, 6.81, 33.35], [-4.82, 5.28, 33.05], [-3.1, 7.1, 32.22], [-0.67, 6.9, 32.02], [-3.43, 3.66, 31.91], [-0.82, 4.46, 31.8], [-3.71, 1.15, 31.75], [-1.33, 0.92, 31.56], [-4.89, 6.95, 30.6], [-2.55, 5.45, 30.32], [-1.07, 7.27, 29.54], [-9.32, 7.05, 29.4], [-1.05, 3.9, 29.16], [-4.53, 0.73, 28.97], [-6.97, 5.6, 29.15], [-4.5, 5.26, 28.82]], "largest_force_eV_per_A": 0.079}, "notes_on_the_results": {"warnings": ["The joined cell has rearranged, moving an atom of O in Bi₂GeO₅ by 1.3 Å and an atom of Si in PdSi by 1.3 Å, and another search could end elsewhere.", "The comparison with measurements had no search of the whole zone, and took every spin–orbit shift from r²SCAN, so it doesn't test how the edges of Bi₂GeO₅ are found here."]}, "run_times": ["structure search with the learned potential PET-MAD and D3 (208 atoms): 1,259 s on 16 vCPUs (AMD EPYC).", "r²SCAN+rVV10 potentials and edges of a bulk crystal in our DFT code (16 atoms): 19 s on 16 vCPUs (AMD EPYC).", "HSE06 band edges of a bulk crystal in our DFT code (16 atoms): 34 s on 16 vCPUs (Intel Xeon).", "r²SCAN+rVV10 relaxation of a slab in our DFT code, 7 runs (80 to 208 atoms): 95 to 1,326 s each on 16 vCPUs (Intel Xeon).", "r²SCAN+rVV10 single point of a slab in our DFT code, 3 runs (208 atoms): 257 to 545 s each on 60 vCPUs (AMD EPYC, Intel Xeon).", "r²SCAN+rVV10 single point of a slab in our DFT code, 4 runs (80 to 128 atoms): 107 to 269 s each on 16 vCPUs (Intel Xeon).", "HSE06 band edges of Bi₂GeO₅, at listed points and over the zone, in our DFT code (16 atoms): 24 s on 16 vCPUs (Intel Xeon).", "HSE06 band edges of Bi₂GeO₅ over the zone, without and with spin–orbit coupling, each started from r²SCAN, in our DFT code (16 atoms): 368 s on 16 vCPUs (Intel Xeon)."]}